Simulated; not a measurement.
{"title": "Electromigration barriers: the Al interstitial in Al5W", "crystal": {"formula": "Al5W", "structure": "space group P6_322", "space group": "P6_322 (182)", "r²SCAN conventional cell's edges in Å, and its angles": [4.869, 4.869, 8.834, 90.0, 90.0, 120.0]}, "method": "Plane-wave PAW DFT in our DFT code, in a periodic cell of 216 sites, at the perfect crystal's lattice at 0 K, with no spin–orbit coupling or zero-point energy. The learned potential PET-MAD proposed the starting structures, and gives none of the values. Structures and vibrations are r²SCAN's, without spin, with 0.25 eV of Gaussian smearing and k-points about 0.25 Å⁻¹ apart. Energies are single points on an interpolated mesh that is three times as fine, extrapolated from 0.15 eV of smearing to none, each with a search for lower electronic and magnetic states at 0.36 Å⁻¹. PBEsol and RPBE take those structures, scaled to their own volumes of the crystal. The smooth cutoff's middle is 360 eV in r²SCAN and 360 eV in the others. Each energy is corrected to zero pressure, by r²SCAN's stress and bulk modulus. The vibrations of form 2, the saddle of hop 3, the saddle of hop 4, the saddle of hop 5, the saddle of hop 7 and the saddle of hop 8 were run separately, in 149 minutes on an H100, and aren't among its listed runs.", "lab_check": "This method missed its lab check. The main method differed from the measured values of 12 energies of vacancies' formation and migration by 12% on average; 5 elements' activation energies of self-diffusion by 3% on average; 5 elements' diffusion coefficients at high temperatures by a factor of 6.9 on average (all too low); 7 tracers' activation energies in compounds by 27% on average (5 too high); and 4 tracers' diffusion coefficients in compounds by a factor of 110 on average (all too low). Those are in Al, Co, Cu, Mo, MoSi2, Ni2Si, Ni3Al, NiAl, TiAl and W, and we found no firm value for Ru, Rh or Ir. Only the compounds' tracers were outside our limits. Compounds were taken as exactly stoichiometric, though a slight excess of one element can move their energies by more than these misses.", "our_tests": "In r²SCAN, in five or six crystals of high symmetry, cells of over twice the size moved 24 single defects' formation energies by 2% on average (0.13 eV at most), and 10 vacancies' barriers by 2% (0.08 eV). One of those cells' 9 searches for an interstitial missed its lowest form, by 0.2 eV. Denser k-points moved such energies by under 1% on average, and prefactors by up to threefold. A second search, on another potential, repeated 20 of 20 defects' barriers, and VASP's single points differed on 13 by under 1% on average (0.04 eV at most). A search can still miss a lower form or route. ", "about": "As this defect travels it carries 1 Al atom with it. A migration barrier is the highest saddle of the lowest route found on which the defect advances without end, over the lowest form that has the same atoms, which needn't lie on that route. How much it carries depends on its number too, so the activation energy adds its formation energy, with atoms taken from or given to the bulk. That is an effective energy at 300 °C, with the chemical potentials that the bulk's single defects set at the exact composition. Rates are from classical harmonic transition-state theory, with the forms in equilibrium with each other, and are poor for barriers under about 0.15 eV. All methods use r²SCAN's vibrations of all the free atoms, in which any mode under 1.0 THz counts as that, but for a saddle's unstable one. Diffusion is that of a walk on the listed hops. A hop with no prefactor of its own takes that of r²SCAN's limiting one, and a form with no vibrations of its own takes the entropy of r²SCAN's lowest. The walk's count of parallel paths can be threefold off. The temperatures stand for a working chip, an accelerated test and the hottest step in making its wiring, at zero pressure. The current's force isn't calculated here. Lengths are in Å, volumes in Å³, charges in e and moments in μB. Directions have three indices. Bader charges are rough, and are left out where the program found their basins unstable.", "search": {"about": "The potential tried the extra atom's hops, alone and in exchange with a neighbour. The defect could have at most two further misplaced atoms or empty sites, within about 5 Å. It sought no saddle over 7 eV. r²SCAN screened the likely hops by single points, and refined the lowest routes by climbing-image elastic bands.", "on the potential": {"forms": 8, "elastic bands": 131}, "in r²SCAN": {"single points": 15, "relaxations": 6, "elastic bands": 11}}, "effective formation energy of its lowest form, eV": {"r²SCAN": 4.7, "PBEsol": 4.5, "RPBE": 4.32, "spread": "0.38 eV, or 8% of their mean size"}, "supercell": [[7.3038, -12.6506, 0.0], [-7.3038, -12.6506, 0.0], [0.0, 0.0, -17.6674]], "perfect crystal, in r²SCAN": {"Al": {}, "W": {}}, "forms, with energies over each method's lowest": [{"form": 1, "energy, eV": {"r²SCAN": 0.0, "PBEsol": 0.0, "RPBE": 0.0}, "in r²SCAN": {"parts": [{"part": "Al interstitial", "neighbours": {"Al": "1 at 2.28, 1 at 2.37, 1 at 2.39, 1 at 2.51, 1 at 2.59, 1 at 2.67", "W": "2 at 2.77"}}], "dumbbell": "Al and Al share Al's site, 2.28 Å apart.", "other atoms far off any site, with that distance": [["Al", 1.17]], "structure": {"elements, in order": "Al181W36", "positions": [[-0.0274, -16.9004, -2.1913], [0.0018, -16.8819, -6.648], [2.4232, -15.4625, -6.6162], [0.819, -15.4446, -8.833], [-0.8676, -15.5066, -4.4906], [1.6266, -16.8556, -4.4027], [3.2168, -16.8661, -8.8316], [-1.6196, -14.0778, -8.8382], [1.5975, -14.0718, -4.4201], [-0.0094, -16.8696, -11.0288], [-0.0766, -16.9454, -15.3173], [0.0001, -14.0588, -11.0359], [2.4818, -15.452, -15.4284], [0.9075, -15.9943, 0.214], [-0.8234, -15.4264, -13.2398], [1.6504, -16.8639, -13.2358], [3.3304, -16.9309, -0.0223], [-1.5692, -14.0969, -0.0412], [1.5999, -14.0798, -13.2465], [-2.4375, -12.6226, -2.1972], [-2.4438, -12.6547, -6.6387], [-2.4259, -9.8404, -2.2037], [0.0001, -11.2425, -6.6315], [-1.6195, -11.2235, -8.8292], [-3.2621, -11.2245, -4.4234], [-0.7996, -12.619, -4.4549], [0.7829, -12.6506, -8.8337], [-4.0585, -9.8564, -8.8276], [-0.8233, -9.8749, -4.4276], [-2.4438, -12.6465, -11.0287], [-2.4376, -12.6787, -15.4701], [-2.4573, -9.8374, -11.0249], [-0.1776, -11.1654, -15.2529], [-1.5689, -11.2043, 0.0412], [-3.2526, -11.2256, -13.2436], [-0.7997, -12.6822, -13.2126], [1.0499, -11.5872, 0.4058], [-4.0295, -9.8677, -0.0006], [-0.8676, -9.7947, -13.177], [-4.861, -8.4359, -2.2232], [-4.8753, -8.4309, -6.6275], [2.4137, -18.2708, -2.2075], [-2.4524, -7.0232, -6.6345], [-4.0546, -7.0077, -8.8374], [1.6096, -19.6581, -4.421], [-3.226, -8.4326, -4.4199], [-1.6546, -8.4322, -8.8329], [0.8184, -18.2981, -8.8383], [-3.2806, -5.6305, -4.4217], [-4.8808, -8.4304, -11.0379], [-4.8782, -8.4264, -15.4523], [2.4307, -18.272, -11.0426], [-2.4467, -7.0081, -15.4539], [-4.0321, -7.0352, 0.0009], [1.6039, -19.6495, -13.2517], [-3.2454, -8.4165, -13.2426], [-1.6539, -8.4104, -0.0181], [0.81, -18.4902, -0.0035], [-3.2678, -5.6308, -13.2509], [2.4971, -12.5958, -2.2428], [2.4285, -12.6503, -6.6335], [2.4816, -9.8492, -2.2388], [4.866, -11.2473, -6.6353], [3.2508, -11.2256, -8.8387], [1.6001, -11.2216, -4.4207], [4.0925, -12.6477, -4.4354], [5.653, -12.6506, -8.8338], [0.819, -9.8567, -8.8345], [4.0576, -9.8659, -4.44], [2.4285, -12.651, -11.0336], [2.4973, -12.7052, -15.4233], [2.4233, -9.8387, -11.0512], [4.9147, -11.2488, -15.4432], [3.4892, -11.1743, -0.0064], [1.5974, -11.2293, -13.2471], [4.0928, -12.6536, -13.2318], [5.7537, -12.6505, 0.0], [0.9066, -9.3083, -0.2133], [4.0208, -9.8692, -13.2603], [-0.0763, -8.3559, -2.3502], [-0.0094, -8.4317, -6.6388], [-0.0193, -5.5843, -2.2237], [2.4306, -7.0293, -6.625], [0.8183, -7.0032, -8.8294], [-0.859, -6.9719, -4.458], [1.6505, -8.4375, -4.4316], [3.2169, -8.4351, -8.8359], [-1.6191, -5.6406, -8.8332], [1.6039, -5.6517, -4.4159], [0.0018, -8.4194, -11.0197], [-0.0274, -8.4009, -15.4761], [-0.0049, -5.6195, -11.0381], [2.4138, -7.0303, -15.4601], [0.8103, -6.8116, 0.0032], [-0.8299, -6.9942, -13.2455], [1.6267, -8.4455, -13.2649], [3.33, -8.3702, 0.0222], [-1.6071, -5.6275, 0.0013], [1.6096, -5.6431, -13.2466], [-2.4338, -4.1968, -2.2342], [-2.4466, -4.2103, -6.6303], [4.9146, -14.0523, -2.2244], [-0.0026, -2.81, -6.6309], [-1.6177, -2.7914, -8.8311], [4.0207, -15.4321, -4.4073], [-0.7952, -4.1945, -4.4333], [0.783, -4.2159, -8.8345], [3.2508, -14.0757, -8.8287], [-0.8141, -1.4209, -4.4304], [-2.44, -4.2187, -11.0319], [-2.4164, -4.2039, -15.4372], [4.866, -14.054, -11.0321], [0.0182, -2.7963, -15.4424], [-1.5358, -2.8119, 0.0096], [4.0576, -15.4354, -13.2274], [-0.7892, -4.2061, -13.2378], [0.8158, -4.1549, 0.0117], [3.4889, -14.126, 0.0066], [-0.8112, -1.4189, -13.2338], [4.8873, -8.4468, -2.2304], [4.8638, -8.432, -6.6356], [-2.4467, -18.2931, -2.2137], [-0.0049, -19.6818, -6.6295], [-1.619, -19.6607, -8.8344], [4.036, -7.0199, -4.4167], [-0.7892, -21.0952, -4.4299], [0.783, -21.0854, -8.8331], [3.2492, -5.643, -8.8303], [-0.8299, -18.3071, -4.4222], [4.8573, -8.4404, -11.0372], [4.87, -8.4539, -15.4335], [-2.4524, -18.2781, -11.033], [-0.0195, -19.717, -15.4439], [-1.6074, -19.6738, -0.0015], [4.0232, -7.0203, -13.2459], [-0.7952, -21.1066, -13.2343], [0.8159, -21.1466, -0.012], [3.2718, -5.6153, -0.0011], [-0.8591, -18.3293, -13.2096], [2.4257, -4.2241, -2.2154], [2.423, -4.2203, -6.6297], [-4.8561, -14.0585, -2.2145], [-2.4573, -15.464, -6.6427], [-4.0585, -15.4449, -8.84], [1.6162, -2.7945, -4.4209], [-3.2454, -16.8847, -4.425], [-1.6546, -16.8691, -8.8347], [0.8178, -1.4248, -8.8346], [-3.2525, -14.0756, -4.4239], [2.4285, -4.2198, -11.04], [2.4427, -4.2148, -15.4444], [-4.8722, -14.0563, -11.0389], [-2.426, -15.4608, -15.4639], [-4.0295, -15.4336, 0.0004], [1.6191, -2.7938, -13.241], [-3.2262, -16.8687, -13.2477], [-1.6537, -16.8906, 0.0179], [0.8573, -1.409, -0.0032], [-3.2622, -14.0768, -13.2441], [0.0317, 0.0015, -2.2317], [-0.0005, -0.0011, -6.6347], [0.0182, -22.505, -2.2253], [-4.8722, -11.245, -6.6287], [-6.486, -11.226, -8.8329], [6.4926, -11.2318, -4.4337], [-5.6504, -12.6517, -4.4271], [-4.0884, -12.6506, -8.8338], [5.6861, -9.8593, -8.8364], [-5.6846, -9.8569, -4.4266], [-0.0004, 0.0009, -11.0328], [0.0318, -0.0016, -15.4359], [-0.0025, -22.4913, -11.0366], [-4.8562, -11.2427, -15.453], [-6.4466, -11.2417, 0.003], [6.4899, -11.2297, -13.2371], [-5.6504, -12.6495, -13.2404], [-4.0477, -12.6506, -0.0001], [5.768, -9.8385, -0.0098], [-5.6876, -9.8561, -13.2467], [1.0492, -13.7157, -0.4057], [-0.1779, -14.1357, -2.4148], [-0.0097, -14.0593, -6.6414], [2.3893, -15.4243, -2.1272], [0.0298, -14.0693, -15.5156], [2.4289, -15.4591, -11.0359], [-2.4379, -9.8354, -6.6244], [0.0299, -11.232, -2.1517], [-2.4684, -9.8071, -15.443], [-0.0097, -11.2419, -11.0262], [2.4253, -18.2719, -6.6263], [-2.4529, -7.0032, -2.2181], [2.4102, -18.2408, -15.4895], [-2.4405, -7.0247, -11.0427], [2.4289, -9.8421, -6.6316], [4.9034, -11.2468, -2.2243], [2.3892, -9.8768, -15.5401], [4.8634, -11.2426, -11.0432], [-0.0087, -5.6186, -6.6279], [2.4103, -7.0603, -2.1782], [-0.0068, -5.593, -15.4425], [2.4253, -7.0294, -11.0413], [4.8634, -14.0587, -6.6245], [0.0093, -2.8051, -2.2163], [4.9034, -14.0544, -15.4433], [-0.0035, -2.8101, -11.0392], [-2.4406, -18.2765, -6.625], [-0.0068, -19.7084, -2.2251], [-2.4529, -18.298, -15.4494], [-0.0087, -19.6827, -11.0397], [-4.875, -14.0585, -6.6274], [-2.4684, -15.4941, -2.2246], [-4.8583, -14.0554, -15.4567], [-2.4379, -15.4658, -11.0432], [-0.0035, -22.4912, -6.6285], [-4.8583, -11.2458, -2.2108], [0.0093, -22.4961, -15.4513], [-4.875, -11.2427, -11.0402]]}}}, {"form": 2, "energy, eV": {"r²SCAN": 0.19, "PBEsol": 0.07, "RPBE": 0.04}, "in r²SCAN": {"parts": [{"part": "Al interstitial", "neighbours": {"Al": "1 at 2.27, 1 at 2.36, 1 at 2.42, 1 at 2.43, 1 at 2.78, 1 at 2.79", "W": "1 at 2.49, 1 at 2.81"}}], "dumbbell": "Al and Al share Al's site, 2.27 Å apart along about ⟨201⟩.", "other atoms far off any site, with that distance": [["Al", 1.15]], "its vibrations' entropy over form 1's, with thermal expansion, in k": 0.6, "its share of these defects at 300 °C": 0.04}}], "hops, with energies likewise": [{"hop": 1, "from form": 2, "to form": 1, "moves": ["Al goes 1.42 Å along about ⟨12-2⟩, from off the sites to Al's site", "Al goes 1.39 Å, from Al's site to off the sites", "Al goes 1.05 Å, from Al's site to off the sites", "Al goes 1.01 Å, from off the sites to Al's site"], "saddle, eV": {"r²SCAN": 0.23, "PBEsol": 0.11, "RPBE": 0.08}, "r²SCAN Vineyard prefactor from form 1, THz": 0.74}, {"hop": 2, "from form": 1, "to form": 1, "moves": ["Al goes 1.8 Å, from Al's site to Al's site", "Al goes 1.6 Å, from Al's site to off the sites", "Al goes 1.6 Å, from off the sites to Al's site", "Al goes 1.1 Å, from Al's site to off the sites", "Al goes 1.1 Å, from off the sites to Al's site"], "saddle, eV": {"r²SCAN": 0.28, "PBEsol": 0.22, "RPBE": 0.22}, "r²SCAN Vineyard prefactor from form 1, THz": 2.1}, {"hop": 3, "from form": 2, "to form": 1, "moves": ["Al goes 1.39 Å along about ⟨211⟩", "Al goes 1.13 Å, from Al's site to off the sites", "Al goes 1.07 Å, from off the sites to Al's site"], "saddle, eV": {"r²SCAN": 0.33, "PBEsol": 0.23, "RPBE": 0.2}, "r²SCAN Vineyard prefactor from form 1, THz": 0.95}, {"hop": 4, "from form": 1, "to form": 1, "moves": ["Al goes 1.8 Å, from off the sites to Al's site", "Al goes 1.58 Å, from Al's site to off the sites", "Al goes 1.12 Å, from off the sites to Al's site", "Al goes 1.1 Å, from Al's site to off the sites"], "saddle, eV": {"r²SCAN": 0.33, "PBEsol": 0.28, "RPBE": 0.28}, "r²SCAN Vineyard prefactor from form 1, THz": 4.9, "note": "To within 0.15 Å, its saddle is also that of hop 5, and they share its rate in the diffusion."}, {"hop": 5, "from form": 1, "to form": 1, "moves": ["Al goes 1.91 Å", "Al goes 1.22 Å, from Al's site to off the sites"], "saddle, eV": {"r²SCAN": 0.33, "PBEsol": 0.28, "RPBE": 0.28}, "r²SCAN Vineyard prefactor from form 1, THz": 5.0, "note": "To within 0.15 Å, its saddle is also that of hop 4, and they share its rate in the diffusion."}, {"hop": 6, "from form": 1, "to form": 1, "moves": ["Al goes 1.56 Å along about ⟨2-21⟩", "Al goes 1.07 Å, from Al's site to off the sites", "Al goes 1.07 Å, from off the sites to Al's site"], "saddle, eV": {"r²SCAN": 0.34, "PBEsol": 0.3, "RPBE": 0.3}}, {"hop": 7, "from form": 2, "to form": 1, "moves": ["Al goes 1.92 Å, from off the sites to Al's site", "Al goes 1.56 Å, from Al's site to off the sites", "Al goes 1.09 Å, from Al's site to off the sites", "Al goes 1.02 Å along about ⟨201⟩, from off the sites to Al's site"], "saddle, eV": {"r²SCAN": 0.38, "PBEsol": 0.23, "RPBE": 0.2}, "r²SCAN Vineyard prefactor from form 1, THz": 2.0, "note": "To within 0.15 Å, its saddle is also that of hop 8, and they share its rate in the diffusion."}, {"hop": 8, "from form": 1, "to form": 1, "moves": ["Al goes 2.19 Å, from Al's site to Al's site", "Al goes 2.19 Å, from Al's site to Al's site", "Al goes 1.73 Å, from Al's site to off the sites", "Al goes 1.73 Å, from off the sites to Al's site", "Al goes 1.15 Å, from Al's site to off the sites"], "saddle, eV": {"r²SCAN": 0.38, "PBEsol": 0.23, "RPBE": 0.2}, "r²SCAN Vineyard prefactor from form 1, THz": 1.9, "note": "To within 0.15 Å, its saddle is also that of hop 7, and they share its rate in the diffusion."}], "directions": {"in the basal plane": {"the hops in one period of r²SCAN's route, each in some orientation and sense": [2], "limiting hop": {"r²SCAN": 2, "PBEsol": 2, "RPBE": 8}, "migration barrier, eV": {"r²SCAN": 0.28, "PBEsol": 0.22, "RPBE": 0.2, "spread": "0.08 eV, or 35% of their mean size"}, "activation energy, with its formation, eV": {"r²SCAN": 4.98, "PBEsol": 4.72, "RPBE": 4.52, "spread": "0.46 eV, or 10% of their mean size"}, "r²SCAN migration volume": 1.4, "rates": {"r²SCAN unstable mode, i THz": 2.0, "r²SCAN Vineyard prefactor from form 1, in the fixed cell, THz": 2.1, "prefactor with thermal expansion, as used, THz": 3.3, "prefactor in a method with another limiting hop or lowest form, from r²SCAN's vibrations of those, with thermal expansion, as used, THz": {"RPBE": 9.6}, "log10 of the passages over one such saddle each way, per second, over the number of defects in the lowest form": {"100 °C": {"r²SCAN": 8.8, "PBEsol": 9.5, "RPBE": 10.3, "spread": 1.5}, "300 °C": {"r²SCAN": 10.1, "PBEsol": 10.6, "RPBE": 11.2, "spread": 1.1}, "400 °C": {"r²SCAN": 10.4, "PBEsol": 10.8, "RPBE": 11.5, "spread": 1.1}}}, "log10 of the defect's own diffusion coefficient at 300 °C, in cm²/s": {"r²SCAN": -4.1, "PBEsol": -3.5, "RPBE": -3.4}, "limiting saddle, in r²SCAN": {"moving atoms": [{"element": "Al", "off the straight line": 0.31, "neighbours": {"Al": "2 at 2.30, 1 at 2.41, 2 at 2.61, 1 at 2.79, 2 at 2.85", "W": "2 at 2.80"}}, {"element": "Al", "off the straight line": 0.12, "neighbours": {"Al": "1 at 2.30, 1 at 2.39, 1 at 2.51, 1 at 2.56, 1 at 2.63, 1 at 2.80", "W": "1 at 2.58, 1 at 2.69"}}, {"element": "Al", "off the straight line": 0.12, "neighbours": {"Al": "1 at 2.30, 1 at 2.39, 1 at 2.51, 1 at 2.56, 1 at 2.63, 1 at 2.80", "W": "1 at 2.58, 1 at 2.69"}}, {"element": "Al", "off the straight line": 0.11, "neighbours": {"Al": "1 at 2.39, 1 at 2.53, 1 at 2.56, 1 at 2.64, 1 at 2.70, 1 at 2.72, 1 at 2.80, 1 at 3.04, 1 at 3.10", "W": "1 at 2.67, 1 at 2.91"}}, {"element": "Al", "off the straight line": 0.11, "neighbours": {"Al": "1 at 2.39, 1 at 2.53, 1 at 2.56, 1 at 2.64, 1 at 2.70, 1 at 2.72, 1 at 2.80, 1 at 3.04, 1 at 3.10", "W": "1 at 2.67, 1 at 2.91"}}], "structure": {"elements, in order": "Al181W36", "positions": [[-0.061, -16.8578, -2.2724], [-0.0046, -16.8699, -6.6326], [2.4219, -15.4635, -6.6166], [0.8141, -15.4402, -8.8324], [-0.8399, -15.434, -4.4389], [1.6404, -16.874, -4.4007], [3.2123, -16.8675, -8.8338], [-1.6199, -14.073, -8.8333], [1.6007, -14.0859, -4.4008], [-0.0046, -16.8651, -11.035], [-0.0611, -16.8771, -15.3949], [-0.0066, -14.0503, -11.0345], [2.4209, -15.4566, -15.5082], [1.217, -16.8674, 0.0001], [-0.8277, -15.4234, -13.2321], [1.6404, -16.8609, -13.2668], [3.6229, -16.8678, -0.0003], [-1.6206, -14.0366, -0.0008], [1.6046, -14.076, -13.2525], [-2.4599, -12.6166, -2.2247], [-2.4472, -12.6453, -6.6376], [-2.436, -9.8148, -2.2194], [-0.0042, -11.238, -6.6329], [-1.6223, -11.2202, -8.8346], [-3.2734, -11.2119, -4.4216], [-0.8072, -12.6138, -4.4459], [0.7797, -12.6474, -8.8313], [-4.0588, -9.8535, -8.8317], [-0.8299, -9.8401, -4.4328], [-2.4462, -12.6434, -11.0342], [-2.4437, -12.6235, -15.4442], [-2.4535, -9.8289, -11.0357], [-0.067, -11.1681, -15.3973], [-1.629, -11.1913, 0.0047], [-3.2668, -11.2114, -13.2389], [-0.8052, -12.6309, -13.2264], [0.803, -12.2058, 0.1014], [-4.0052, -9.8998, -0.0006], [-0.8512, -9.8207, -13.2189], [-4.8637, -8.4161, -2.2207], [-4.8796, -8.4329, -6.6283], [2.4208, -18.2784, -2.1593], [-2.4462, -7.0242, -6.6304], [-4.0575, -7.0072, -8.837], [1.6045, -19.659, -4.4151], [-3.2328, -8.4228, -4.4265], [-1.6548, -8.4296, -8.834], [0.8141, -18.2948, -8.8351], [-3.274, -5.6425, -4.4165], [-4.8836, -8.4279, -11.0438], [-4.921, -8.424, -15.4975], [2.422, -18.2715, -11.0509], [-2.4069, -7.0096, -15.4387], [-3.853, -7.0649, 0.0274], [1.6008, -19.649, -13.2667], [-3.2489, -8.4173, -13.2577], [-1.5915, -8.4408, -0.0129], [0.9558, -19.154, 0.0609], [-3.2793, -5.6367, -13.252], [2.3828, -12.6604, -2.1699], [2.4202, -12.6565, -6.6237], [2.4317, -9.8392, -2.2216], [4.8503, -11.2555, -6.6318], [3.245, -11.2309, -8.8358], [1.6039, -11.2282, -4.4157], [4.0549, -12.667, -4.4098], [5.649, -12.6548, -8.8335], [0.8143, -9.8565, -8.8348], [4.037, -9.8729, -4.4286], [2.4242, -12.6515, -11.0393], [2.4401, -12.6684, -15.4468], [2.4245, -9.8428, -11.043], [4.8678, -11.2696, -15.4482], [3.2986, -11.1847, 0.0005], [1.5957, -11.2311, -13.2496], [4.071, -12.6616, -13.2411], [5.7123, -12.6436, 0.0128], [0.8357, -9.676, -0.0368], [4.0304, -9.8724, -13.2459], [-0.0055, -8.3962, -2.2566], [-0.0069, -8.4282, -6.6344], [0.0321, -5.6151, -2.2243], [2.432, -7.03, -6.6294], [0.819, -7.0072, -8.8304], [-0.8299, -6.9949, -4.4342], [1.6453, -8.4328, -4.4286], [3.2151, -8.4374, -8.8346], [-1.6192, -5.6408, -8.8353], [1.6256, -5.6422, -4.4281], [-0.0034, -8.428, -11.0264], [0.0014, -8.4023, -15.4336], [-0.0009, -5.6217, -11.0328], [2.4447, -7.0262, -15.4538], [0.8664, -6.9698, 0.0038], [-0.8215, -6.9977, -13.2316], [1.6437, -8.4391, -13.2456], [3.2471, -8.4139, -0.0003], [-1.4938, -5.6574, -0.0015], [1.6235, -5.642, -13.2416], [-2.3722, -4.2176, -2.2729], [-2.4442, -4.215, -6.6337], [4.8969, -14.0747, -2.2288], [-0.001, -2.8121, -6.6347], [-1.6192, -2.793, -8.8323], [4.0245, -15.4477, -4.4156], [-0.772, -4.212, -4.4422], [0.7862, -4.2169, -8.8338], [3.2463, -14.0772, -8.8306], [-0.8215, -1.4361, -4.4359], [-2.4442, -4.2188, -11.0339], [-2.3722, -4.2162, -15.3948], [4.8576, -14.0602, -11.0371], [0.032, -2.8187, -15.4432], [-1.4939, -2.7766, 0.0013], [4.0299, -15.4418, -13.251], [-0.772, -4.2218, -13.2254], [0.8493, -4.2169, 0.0], [3.4508, -14.0198, -0.0275], [-0.8299, -1.4389, -13.2333], [4.8601, -8.4608, -2.2233], [4.8576, -8.441, -6.6333], [-2.4295, -18.2948, -2.21], [-0.0067, -19.6846, -6.633], [-1.6199, -19.662, -8.8342], [4.0486, -7.0206, -4.42], [-0.8053, -21.104, -4.4411], [0.7796, -21.0875, -8.8362], [3.2511, -5.6422, -8.8318], [-0.8277, -18.3115, -4.4354], [4.8566, -8.4391, -11.0299], [4.8439, -8.4677, -15.4429], [-2.4434, -18.2738, -11.0354], [-0.0865, -19.7464, -15.3961], [-1.6206, -19.6983, 0.0007], [4.0476, -7.0155, -13.2406], [-0.8072, -21.1212, -13.2217], [0.8029, -21.5291, -0.1014], [3.297, -5.6277, -0.003], [-0.8399, -18.301, -13.2286], [2.4564, -4.2149, -2.2212], [2.4333, -4.2165, -6.6304], [-4.8591, -14.0582, -2.2137], [-2.4435, -15.4612, -6.6321], [-4.0527, -15.4422, -8.8358], [1.6235, -2.7918, -4.4259], [-3.2211, -16.8734, -4.4208], [-1.6509, -16.8675, -8.8338], [0.819, -1.4266, -8.8371], [-3.2563, -14.0689, -4.4269], [2.4334, -4.2173, -11.0371], [2.4564, -4.2188, -15.4463], [-4.8718, -14.0544, -11.0381], [-2.4295, -15.4401, -15.4576], [-4.0068, -15.4567, 0.0029], [1.6256, -2.7916, -13.2395], [-3.2211, -16.8615, -13.2468], [-1.5683, -16.8675, 0.0], [0.8663, -1.464, -0.0039], [-3.2552, -14.0638, -13.2475], [0.0014, -0.0315, -2.2339], [-0.0035, -0.0058, -6.6411], [-0.067, -22.5668, -2.2702], [-4.8793, -11.2416, -6.6246], [-6.4896, -11.2279, -8.8327], [6.4526, -11.2637, -4.4486], [-5.6602, -12.6453, -4.4219], [-4.0887, -12.647, -8.8329], [5.6815, -9.8642, -8.8329], [-5.7081, -9.8533, -4.4179], [-0.0069, -0.0056, -11.0331], [-0.0055, -0.0376, -15.4109], [-0.0041, -22.497, -11.0346], [-4.8721, -11.2452, -15.446], [-6.4681, -11.4084, 0.0367], [6.4739, -11.2443, -13.2347], [-5.6585, -12.6515, -13.2389], [-4.0568, -12.6705, 0.0002], [5.6748, -9.8931, -0.0048], [-5.6999, -9.8562, -13.2518], [0.9558, -14.5809, -0.0612], [-0.0866, -13.9885, -2.2715], [-0.0093, -14.0537, -6.6255], [2.4204, -15.4948, -2.1218], [-0.0301, -13.9818, -15.4214], [2.4242, -15.4621, -11.0456], [-2.4428, -9.8347, -6.6274], [-0.0222, -11.1896, -2.2219], [-2.457, -9.8067, -15.4573], [-0.0114, -11.2374, -11.0376], [2.4242, -18.2728, -6.6219], [-2.4285, -7.0124, -2.2117], [2.4204, -18.2402, -15.5457], [-2.4431, -7.022, -11.044], [2.4232, -9.8438, -6.6296], [4.8468, -11.2776, -2.2103], [2.4138, -9.8523, -15.4787], [4.861, -11.2497, -11.0401], [-0.0053, -5.6202, -6.6288], [2.4397, -7.0293, -2.2083], [0.0245, -5.6174, -15.4437], [2.4287, -7.0288, -11.0404], [4.8607, -14.0624, -6.6235], [0.0244, -2.8164, -2.2238], [4.8753, -14.0719, -15.4558], [-0.0053, -2.8136, -11.0387], [-2.4389, -18.2743, -6.6267], [-0.0302, -19.7532, -2.2462], [-2.4426, -18.2793, -15.4515], [-0.0093, -19.6813, -11.042], [-4.8751, -14.0555, -6.6271], [-2.4426, -15.4556, -2.216], [-4.8641, -14.055, -15.4592], [-2.4389, -15.4607, -11.0408], [-0.0114, -22.4975, -6.6299], [-4.89, -11.2321, -2.1889], [-0.0222, -22.5454, -15.4456], [-4.8806, -11.2406, -11.0379]]}}}, "along c": {"the hops in one period of r²SCAN's route, each in some orientation and sense": [1, 1, 1, 1], "limiting hop": {"r²SCAN": 1, "PBEsol": 1, "RPBE": 1}, "migration barrier, eV": {"r²SCAN": 0.23, "PBEsol": 0.11, "RPBE": 0.08, "spread": "0.14 eV, or 102% of their mean size"}, "activation energy, with its formation, eV": {"r²SCAN": 4.93, "PBEsol": 4.61, "RPBE": 4.41, "spread": "0.52 eV, or 11% of their mean size"}, "r²SCAN migration volume": 4.4, "rates": {"r²SCAN unstable mode, i THz": 1.6, "r²SCAN Vineyard prefactor from form 1, in the fixed cell, THz": 0.74, "prefactor with thermal expansion, as used, THz": 3.1, "log10 of the passages over one such saddle each way, per second, over the number of defects in the lowest form": {"100 °C": {"r²SCAN": 9.4, "PBEsol": 11.0, "RPBE": 11.3, "spread": 1.9}, "300 °C": {"r²SCAN": 10.5, "PBEsol": 11.5, "RPBE": 11.7, "spread": 1.2}, "400 °C": {"r²SCAN": 10.8, "PBEsol": 11.7, "RPBE": 11.9, "spread": 1.1}}}, "log10 of the defect's own diffusion coefficient at 300 °C, in cm²/s": {"r²SCAN": -4.4, "PBEsol": -3.5, "RPBE": -3.3}, "limiting saddle, in r²SCAN": {"moving atoms": [{"element": "Al", "off the straight line": 0.08, "neighbours": {"Al": "1 at 2.28, 1 at 2.31, 1 at 2.39, 1 at 2.47, 1 at 2.68, 1 at 2.69", "W": "1 at 2.57, 1 at 2.83"}}, {"element": "Al", "off the straight line": 0.12, "neighbours": {"Al": "1 at 2.31, 1 at 2.45, 1 at 2.47, 1 at 2.55, 1 at 2.73, 1 at 2.90", "W": "1 at 2.55, 1 at 2.76"}}, {"element": "Al", "off the straight line": 0.06, "neighbours": {"Al": "1 at 2.45, 1 at 2.60, 1 at 2.62, 1 at 2.68, 1 at 2.74, 1 at 2.78, 1 at 2.81, 1 at 2.91, 1 at 3.00, 1 at 3.13", "W": "1 at 2.68, 1 at 2.87"}}, {"element": "Al", "off the straight line": 0.11, "neighbours": {"Al": "1 at 2.28, 2 at 2.42, 1 at 2.56, 1 at 2.68, 1 at 2.94", "W": "1 at 2.54, 1 at 2.88"}}], "structure": {"elements, in order": "Al181W36", "positions": [[-0.0262, -16.861, -6.6375], [-0.0287, -14.0593, -2.2128], [2.4154, -15.4624, -6.6165], [0.8147, -15.4431, -8.8403], [-0.9341, -15.1997, -4.5691], [1.6429, -16.8947, -4.3819], [3.2136, -16.8651, -8.8274], [-1.6176, -14.071, -8.8491], [1.5903, -14.0805, -4.4108], [-0.0003, -16.8667, -11.0514], [0.0562, -16.9087, -15.5906], [-0.0045, -14.061, -11.0468], [2.469, -15.4649, -15.4301], [0.9012, -15.0824, 0.1151], [-0.812, -15.4667, -13.273], [1.6367, -16.8625, -13.2514], [3.2483, -16.8847, 0.0492], [-1.6216, -14.0574, -0.0027], [1.613, -14.0766, -13.2381], [-2.445, -12.6221, -2.2207], [-2.4433, -12.6426, -6.6384], [-2.4264, -9.8343, -2.2079], [0.0037, -11.2276, -6.638], [-1.6144, -11.2273, -8.8366], [-3.2717, -11.2068, -4.4232], [-0.7974, -12.5652, -4.4305], [0.7904, -12.6436, -8.8467], [-4.0452, -9.8608, -8.8384], [-0.826, -9.83, -4.422], [-2.4401, -12.6499, -11.0449], [-2.4362, -12.6401, -15.4489], [-2.4376, -9.8384, -11.0408], [-0.0153, -11.2199, -15.4398], [-1.6091, -11.224, 0.008], [-3.2566, -11.2223, -13.2438], [-0.7971, -12.6452, -13.2343], [0.7833, -12.5192, 0.0197], [-4.0162, -9.9102, 0.0132], [-0.8295, -9.8476, -13.2394], [-4.8607, -8.46, -2.2106], [-4.8619, -8.4422, -6.6437], [2.6077, -18.406, -2.2493], [-2.4391, -7.0293, -6.6347], [-4.0562, -7.0053, -8.8359], [1.6046, -19.6803, -4.4337], [-3.222, -8.4255, -4.4243], [-1.6503, -8.435, -8.8368], [0.8139, -18.2919, -8.8379], [-3.2243, -5.641, -4.4529], [-4.8663, -8.4361, -11.0456], [-4.8973, -8.4419, -15.4524], [2.4319, -18.2682, -11.0334], [-2.3821, -7.0239, -15.4227], [-3.8501, -7.1144, 0.0536], [1.6161, -19.661, -13.2269], [-3.2298, -8.4244, -13.2517], [-1.5744, -8.4637, -0.0001], [1.0446, -18.9709, 0.2897], [-3.2412, -5.6394, -13.2215], [2.4148, -12.6464, -2.2032], [2.4278, -12.6464, -6.6283], [2.4361, -9.8394, -2.2129], [4.8562, -11.2522, -6.6319], [3.2514, -11.2267, -8.8363], [1.6083, -11.2237, -4.4213], [4.0601, -12.6665, -4.4135], [5.6506, -12.6533, -8.8354], [0.8219, -9.8526, -8.8387], [4.0368, -9.8754, -4.425], [2.4331, -12.6518, -11.0392], [2.4365, -12.6521, -15.4434], [2.4314, -9.8427, -11.0413], [4.865, -11.2637, -15.4458], [3.26, -11.2196, 0.0044], [1.6067, -11.2308, -13.2474], [4.0755, -12.6621, -13.2384], [5.6763, -12.654, 0.0123], [0.8383, -9.8197, -0.0005], [4.0397, -9.8701, -13.2408], [0.0153, -8.4299, -2.2206], [-0.0069, -8.4283, -6.6391], [0.0089, -5.6219, -2.2105], [2.4131, -7.0251, -6.6422], [0.8111, -7.0076, -8.8409], [-0.8124, -7.0058, -4.4261], [1.6304, -8.4412, -4.4258], [3.2183, -8.4309, -8.8341], [-1.618, -5.641, -8.8347], [1.6103, -5.6351, -4.427], [0.0006, -8.4365, -11.037], [0.0196, -8.4276, -15.4372], [0.003, -5.6206, -11.0366], [2.4462, -7.0251, -15.4519], [0.8361, -7.0031, 0.0044], [-0.8012, -7.0087, -13.229], [1.6539, -8.4359, -13.2436], [3.2338, -8.4243, 0.0027], [-1.5736, -5.636, 0.0113], [1.6244, -5.6421, -13.2453], [-2.4107, -4.2091, -2.206], [-2.4438, -4.2091, -6.6407], [4.8764, -14.0602, -2.2114], [-0.0092, -2.8129, -6.63], [-1.6184, -2.7914, -8.8328], [4.0358, -15.4507, -4.4196], [-0.7915, -4.2156, -4.4231], [0.7834, -4.2168, -8.8365], [3.2464, -14.0758, -8.8273], [-0.8299, -1.4388, -4.4262], [-2.4341, -4.2163, -11.0308], [-2.402, -4.2227, -15.4307], [4.8651, -14.0579, -11.0341], [0.0118, -2.8207, -15.4463], [-1.6036, -2.8044, 0.0124], [4.0515, -15.4532, -13.2349], [-0.7762, -4.2202, -13.2349], [0.8037, -4.2191, 0.0067], [3.3326, -14.0411, -0.0004], [-0.8229, -1.4363, -13.235], [4.8737, -8.4545, -2.2014], [4.8688, -8.4449, -6.645], [-2.5474, -18.3676, -2.2066], [0.0209, -19.7358, -6.6852], [-1.6205, -19.6593, -8.8495], [3.9873, -7.0559, -4.4555], [-0.7891, -21.1631, -4.4081], [0.7925, -21.1068, -8.8563], [3.2442, -5.6382, -8.8489], [-0.8822, -18.5413, -4.6046], [4.8579, -8.4371, -11.029], [4.8463, -8.4603, -15.4391], [-2.4337, -18.2724, -11.052], [-0.0831, -19.7779, -15.3381], [-1.5818, -19.6734, 0.0258], [4.0616, -7.008, -13.2462], [-0.8043, -21.1309, -13.198], [0.7748, -21.3809, -0.0585], [3.2522, -5.638, 0.0156], [-0.8082, -18.281, -13.2537], [2.4162, -4.2045, -2.2142], [2.4166, -4.2183, -6.6331], [-4.9073, -14.0405, -2.2071], [-2.4858, -15.4581, -6.6698], [-4.0636, -15.4437, -8.8535], [1.6108, -2.7967, -4.4225], [-3.1962, -16.8736, -4.4358], [-1.653, -16.8658, -8.851], [0.8181, -1.4264, -8.8402], [-3.3365, -14.0243, -4.4269], [2.4373, -4.2184, -11.0489], [2.4491, -4.2134, -15.4469], [-4.8658, -14.0549, -11.0476], [-2.406, -15.4682, -15.4739], [-4.052, -15.4478, 0.0084], [1.6227, -2.7939, -13.2463], [-3.2121, -16.8667, -13.2588], [-1.6433, -16.8643, -0.0801], [0.8144, -1.4544, 0.0121], [-3.2429, -14.0799, -13.2606], [-0.0151, -0.0215, -2.215], [-0.0102, -0.0107, -6.6447], [-0.0287, -22.547, -2.234], [-4.8752, -11.2461, -6.6317], [-6.4831, -11.2376, -8.833], [6.4589, -11.268, -4.4389], [-5.6926, -12.6334, -4.4281], [-4.0822, -12.6521, -8.8393], [5.6889, -9.8658, -8.8372], [-5.6967, -9.866, -4.4246], [-0.0003, -0.0077, -11.0375], [-0.005, -0.0269, -15.4234], [0.0021, -22.5057, -11.0335], [-4.867, -11.2565, -15.447], [-6.4783, -11.3454, 0.0287], [6.4781, -11.2488, -13.2381], [-5.6533, -12.6553, -13.2428], [-4.0681, -12.6776, -0.0047], [5.6677, -9.8925, 0.0114], [-5.6919, -9.8671, -13.2417], [0.8379, -17.1376, -1.0936], [-0.5727, -16.8777, -2.8703], [0.0009, -14.0241, -6.6607], [2.451, -15.4507, -2.1782], [-0.0109, -14.0098, -15.4149], [2.4347, -15.4617, -11.0339], [-2.4396, -9.8337, -6.6269], [-0.004, -11.2191, -2.2104], [-2.4348, -9.8277, -15.4566], [-0.0024, -11.2418, -11.0411], [2.4163, -18.2698, -6.6199], [-2.3999, -7.0417, -2.2103], [2.5005, -18.289, -15.4004], [-2.4338, -7.0295, -11.0366], [2.4296, -9.8357, -6.628], [4.8614, -11.2527, -2.2096], [2.4365, -9.8386, -15.4591], [4.868, -11.248, -11.0399], [-0.0121, -5.6216, -6.6287], [2.4291, -7.0341, -2.212], [0.0233, -5.6245, -15.4487], [2.434, -7.0298, -11.0426], [4.8605, -14.0573, -6.6229], [-0.0063, -2.8133, -2.2084], [4.879, -14.06, -15.4472], [0.0016, -2.8121, -11.0371], [-2.4652, -18.2799, -6.6618], [0.0131, -19.6173, -2.1865], [-2.4174, -18.2678, -15.4692], [-0.0027, -19.6835, -11.0359], [-4.8874, -14.0508, -6.6338], [-2.5302, -15.3902, -2.2368], [-4.8673, -14.0573, -15.4595], [-2.4353, -15.4611, -11.0511], [-0.0039, -22.5044, -6.6309], [-4.8858, -11.2351, -2.1985], [-0.0141, -22.5339, -15.4404], [-4.8718, -11.247, -11.0373]]}}}}, "for reference, copper's vacancy, calculated alike": {"migration barrier, eV": {"r²SCAN": 0.81, "PBEsol": 0.82, "RPBE": 0.69}, "activation energy, with its formation, eV": {"r²SCAN": 1.96, "PBEsol": 2.07, "RPBE": 1.68}}, "run_times": ["r²SCAN relaxation of the crystal, and its stresses in each functional, in our DFT code (12 atoms): 57 s on 16 vCPUs (AMD EPYC).", "r²SCAN relaxation in our DFT code (216 atoms): 7 s on one H200.", "r²SCAN single point, with a search for lower electronic states, in our DFT code (216 atoms): 23 s on one H200.", "PBEsol single point, with a search for lower electronic states, in our DFT code (216 atoms): 15 s on one H200.", "RPBE single point, with a search for lower electronic states, in our DFT code (216 atoms): 14 s on one H200.", "r²SCAN vibrations in our DFT code, 2 runs (216 atoms): 16 s each on one H200.", "search for forms and paths on a learned potential (217 atoms): 7,011 s on 16 vCPUs (AMD EPYC).", "r²SCAN single points on proposed structures in our DFT code, 3 runs (217 atoms): 12 to 18 s each on one H100.", "r²SCAN relaxation in our DFT code (217 atoms): 243 s on 16 vCPUs (Intel Xeon).", "r²SCAN relaxation in our DFT code, 5 runs (217 atoms): 11 to 12 s each on one H100.", "r²SCAN climbing-image elastic band in our DFT code, 6 runs (217 atoms): 24 to 30 s each on one H100.", "r²SCAN climbing-image elastic band in our DFT code, 5 runs (217 atoms): 447 to 1,096 s each on 16 vCPUs (AMD EPYC, Intel Xeon, Intel Xeon 6975P-C).", "r²SCAN single point, with a search for lower electronic states, in our DFT code (217 atoms): 386 s on 16 vCPUs (AMD EPYC).", "PBEsol single point, with a search for lower electronic states, in our DFT code (217 atoms): 787 s on 16 vCPUs (Intel Xeon).", "RPBE single point, with a search for lower electronic states, in our DFT code (217 atoms): 185 s on 16 vCPUs (AMD EPYC).", "r²SCAN single point, with a search for lower electronic states, in our DFT code, 9 runs (217 atoms): 24 to 31 s each on one H100.", "PBEsol single point, with a search for lower electronic states, in our DFT code, 9 runs (217 atoms): 15 to 19 s each on one H100.", "RPBE single point, with a search for lower electronic states, in our DFT code, 9 runs (217 atoms): 14 to 34 s each on one H100.", "r²SCAN vibrations, for some of the atoms, in our DFT code, 7 runs (217 atoms): 3,206 to 8,829 s each on 16 vCPUs (AMD EPYC, AMD EPYC 9755).", "r²SCAN vibrations, for some of the atoms, in our DFT code, 21 runs (217 atoms): 129 to 152 s each on one H100."]}